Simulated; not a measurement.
{"material": "R-3m CdCN₂(01-12) on P4/nmm SnO(001)", "family": "junctions of semiconductors and insulators", "design": {"substrate": "SnO", "film": "CdCN2", "fit": 1}, "method": "One abrupt interface between two stoichiometric slabs in vacuum, at 0 K, with the film strained to the substrate. Indices are on the axes of each space group's standard setting. Each crystal was relaxed beforehand in r²SCAN+rVV10 in VASP. The learned potential PET-MAD ranked its faces and endings, and with D3 chose the arrangement, and but for magnetic metals and some other magnets set the film's thinning and inner displacements and each slab's far face, which DFT holds as they are. r²SCAN+rVV10 in our DFT code (PAW, 480 eV, dipole correction) relaxed up to 6 Å on each side of the interface, and the same atoms of each slab alone, for up to three pairs of endings. The values are those of the pair with the highest work of separation less the cost of its two cuts, which is the potential's less what the bare slabs gain in DFT. Band edges are those of the unstrained bulk crystals in HSE06, plus any spin–orbit shift from r²SCAN in VASP, lined up by the atoms' potentials in each slab's middle, and followed to the interface along any field there.", "check_against_measurements": {"summary": "The valence offsets were compared with published measurements on 103 pairs, whatever face was measured, and the conduction offsets on 40, many of them derived from measured gaps. They were 0.91 and 0.93 eV off (root mean square). Half of the valence offsets were within 0.38 eV, but 19 missed by over 1 eV, and the worst by 3.9 eV. Sorted afterwards, those with a face that is said to be made neutral by a partly filled plane, or with a warning of a field, did no better than predicting no change, and those with a gap of over 6 eV were about 1.2 eV off. The work and the dipole are unchecked. About a fifth of the library was added after this comparison: most of its magnets, ordered alloys and semimetals, every crystal of over 24 atoms, and those with Pr, Nd or a noble gas.", "properties": {"valence offset": {"bar": "missed, with a mean error in a change of 0.92 eV, against a bar of 0.35 and 1.76 for predicting no change", "least_change_taken_as_resolved": "0.95 eV"}, "conduction offset": {"bar": "missed, with a mean error in a change of 0.70 eV, against a bar of 0.35 and 1.42 for predicting no change", "least_change_taken_as_resolved": "0.95 eV"}}}, "known_limit": "Our DFT code often warns that a k-mesh, which is shifted off Γ, lacks the crystal's symmetry. For 107 bulk crystals with that warning, the HSE06 gaps were within 0.1 eV of VASP's. Its effect on the slabs is untested.", "warnings": ["Nothing tests how far the two crystals would react in time, or whether this interface could be grown. Other faces, endings or oxygen contents can give very different values."], "caution": "Some of these results are doubtful; see the notes after them.", "substrate": {"formula": "SnO", "space_group": "P4/nmm", "lattice_lengths_A": [3.797, 3.797, 4.771], "face": "(001)", "cells_in_the_ending": 1, "outer_planes_before_relaxing": "Sn, O₂ at 1.2 Å, Sn at 2.3 Å", "on_the_relaxed_bare_face": "each element's outermost atom lies at a depth of 0.0 Å for Sn and 1.2 Å for O", "hse06_gap_eV": 0.24, "r2scan_rvv10_gap_without_spin_orbit_coupling_eV": -0.01, "spin_orbit_coupling_included": true, "bare_ionisation_energy_eV": 4.37, "bare_electron_affinity_eV": 4.13}, "film": {"formula": "CdCN2", "space_group": "R-3m", "lattice_lengths_A": [3.533, 3.533, 14.586], "face": "(01-12)", "cells_in_the_ending": 1, "outer_planes_before_relaxing": "N, CdC at 0.5 Å, N at 1.0 Å, N at 2.8 Å", "on_the_relaxed_bare_face": "each element's outermost atom lies at a depth of 0.0 Å for N, 0.3 Å for C and 0.4 Å for Cd", "note": "The lattice lengths are the unstrained crystal's, and the bare levels the strained film's.", "hse06_gap_eV": 3.6, "r2scan_rvv10_gap_without_spin_orbit_coupling_eV": 2.73, "spin_orbit_coupling_included": true, "bare_ionisation_energy_eV": 5.62, "bare_electron_affinity_eV": 2.02}, "fit": "3 cells of CdCN₂(01-12) on 4 of SnO(001), with [01-1-1] along [110], in 57.7 Å² and 164 atoms; the film is strained by +1.8% and +1.3% in the plane and −1.7% along its normal", "values": {"valence_offset_eV": -1.03, "conduction_offset_eV": 2.33, "work_of_separation_J_per_m2": 0.35, "shortest_distance_across_A": 3.34, "interface_dipole_eV": 0.22, "alignment": "straddling (type I), with the lower conduction edge in SnO and the higher valence edge in SnO"}, "standard_errors": {}, "definitions": {"valence_offset_eV": "The film's valence edge less the substrate's.", "conduction_offset_eV": "The film's conduction edge less the substrate's.", "work_of_separation_J_per_m2": "The energy to part the interface into two relaxed slabs, with the film still strained.", "shortest_distance_across_A": "The shortest distance between an atom of the substrate and one of the film.", "interface_dipole_eV": "How far joining raises the film's levels against the substrate's, from where a common vacuum level puts them."}, "search": ["the learned potential PET-MAD, with D3's dispersion, relaxed 32 placings, and has a work of separation of 0.30 J/m² for this one", "SnO ends, before relaxing and in one cell of its face, in Sn, O₂ at 1.2 Å, Sn at 2.3 Å", "CdCN₂ ends, before relaxing and in one cell of its face, in N, CdC at 0.5 Å, N at 1.0 Å, N at 2.8 Å"], "other_endings": [], "bonding": "shortest distance across 3.34 Å (Cd–Sn, the film's atom first); contacts within 1.17 times their covalent radii and 0.7 Å of both atoms' shortest: none", "structure": {"cell_A": [[3.797, 3.797, 0.0], [-7.594, 7.594, 0.0], [0.0, 0.0, 56.0]], "symbols": "Sn O O Sn Sn O O Sn Sn O O Sn Sn O O Sn Sn O O Sn Sn O O Sn Sn O O Sn Sn O O Sn Sn O O Sn Sn O O Sn Sn O O Sn Sn O O Sn Sn O O Sn Sn O O Sn Sn O O Sn Sn O O Sn Sn O O Sn Sn O O Sn Sn O O Sn Sn O O Sn N Cd C N N Cd C N N Cd C N N Cd C N N Cd C N N Cd C N N Cd C N N Cd C N N Cd C N N Cd C N N Cd C N N Cd C N N Cd C N N Cd C N N Cd C N N Cd C N N Cd C N N Cd C N N Cd C N N Cd C N N Cd C N", "substrate_atoms": 80, "positions_from_the_learned_potential_A": [[-3.8, 5.7, 7.12], [-0.01, 7.6, 8.28], [-1.9, 5.7, 8.28], [-1.9, 3.8, 9.43], [-3.8, 5.7, 12.02], [-3.8, 3.8, 13.17], [-1.9, 5.7, 13.17], [-1.9, 3.8, 14.33], [-3.8, 5.7, 16.79], [-3.8, 3.8, 17.95], [-1.9, 5.7, 17.95], [-1.9, 3.8, 19.1], [-3.8, 5.7, 21.56], [-3.8, 3.8, 22.72], [-1.9, 5.7, 22.72], [-1.9, 3.8, 23.87], [-3.78, 5.7, 26.66], [-3.78, 3.79, 27.75], [-1.89, 5.68, 27.85], [-1.85, 3.71, 28.83], [-3.8, 9.5, 7.12], [-3.8, 7.6, 8.28], [-1.9, 9.5, 8.28], [-1.9, 7.6, 9.43], [-3.8, 9.49, 12.02], [-3.8, 7.59, 13.17], [-5.7, 5.7, 13.17], [-1.9, 7.59, 14.33], [-3.8, 9.49, 16.79], [-3.8, 7.59, 17.95], [-5.7, 5.7, 17.95], [-1.9, 7.59, 19.1], [-3.8, 9.49, 21.56], [-3.8, 7.59, 22.72], [-5.7, 5.7, 22.72], [-1.9, 7.59, 23.87], [-3.76, 9.43, 26.55], [-3.81, 7.59, 27.85], [-1.9, 9.49, 27.75], [-1.88, 7.6, 28.98], [-0.0, 1.9, 7.12], [3.79, 3.8, 8.28], [1.89, 1.9, 8.28], [-5.7, 7.6, 9.43], [0.0, 1.9, 12.02], [0.0, 0.0, 13.17], [1.9, 1.9, 13.17], [-5.7, 7.59, 14.33], [0.0, 1.9, 16.79], [0.0, 0.0, 17.95], [1.9, 1.9, 17.95], [-5.7, 7.59, 19.1], [0.0, 1.9, 21.56], [0.0, 0.0, 22.72], [1.9, 1.9, 22.72], [-5.7, 7.59, 23.87], [0.02, 1.91, 26.43], [-7.58, 7.59, 27.53], [-5.69, 9.49, 27.64], [-5.78, 7.63, 28.83], [-0.0, 5.7, 7.12], [-0.01, 3.8, 8.28], [1.89, 5.7, 8.28], [1.89, 3.8, 9.43], [-0.0, 5.7, 12.02], [0.0, 3.8, 13.17], [-1.9, 1.9, 13.17], [1.9, 3.8, 14.33], [-0.0, 5.7, 16.79], [0.0, 3.8, 17.95], [-1.9, 1.9, 17.95], [1.9, 3.8, 19.1], [-0.0, 5.7, 21.56], [0.0, 3.8, 22.72], [-1.9, 1.9, 22.72], [1.9, 3.8, 23.87], [-0.05, 5.72, 26.55], [0.0, 3.79, 27.64], [-1.89, 1.91, 27.54], [1.93, 3.82, 28.76], [-4.11, 7.97, 48.88], [-1.83, 7.72, 48.55], [-4.95, 7.13, 48.63], [-5.81, 6.27, 48.35], [-4.44, 10.18, 46.2], [-5.89, 6.19, 45.92], [-2.73, 6.82, 45.84], [-3.56, 5.99, 45.48], [-2.31, 9.81, 43.58], [-3.71, 5.81, 43.13], [-3.08, 8.97, 43.13], [-3.85, 8.12, 42.68], [-6.52, 8.13, 40.81], [-4.13, 7.92, 40.36], [-0.96, 8.56, 40.36], [-1.73, 7.71, 39.9], [-4.4, 7.72, 38.03], [-2.01, 7.51, 37.58], [-5.17, 6.88, 37.58], [-5.94, 6.03, 37.13], [-4.69, 9.86, 35.22], [-2.36, 9.67, 34.8], [-2.99, 6.5, 34.87], [-3.82, 5.67, 34.53], [-2.44, 9.57, 32.36], [-3.91, 5.58, 32.18], [-3.28, 8.7, 32.09], [-4.12, 7.85, 31.83], [0.96, 2.91, 48.88], [-4.36, 10.25, 48.55], [0.11, 2.07, 48.63], [-0.75, 1.21, 48.35], [0.63, 5.12, 46.2], [-0.83, 1.13, 45.92], [-5.26, 9.35, 45.84], [-6.09, 8.52, 45.48], [2.76, 4.75, 43.58], [-6.24, 8.34, 43.13], [1.98, 3.91, 43.13], [1.21, 3.06, 42.68], [-1.45, 3.07, 40.81], [0.94, 2.86, 40.36], [-3.49, 11.09, 40.36], [-4.27, 10.24, 39.9], [0.66, 2.66, 38.03], [-4.54, 10.04, 37.58], [-0.11, 1.81, 37.58], [-0.88, 0.97, 37.13], [0.36, 4.8, 35.22], [2.71, 4.6, 34.8], [-5.52, 9.03, 34.85], [-6.34, 8.2, 34.48], [2.57, 4.46, 32.4], [-6.44, 8.09, 32.09], [1.72, 3.61, 32.11], [0.88, 2.77, 31.83], [-1.58, 5.44, 48.88], [0.7, 5.18, 48.55], [-2.42, 4.6, 48.63], [-3.28, 3.74, 48.35], [-1.9, 7.65, 46.2], [-3.36, 3.66, 45.92], [-0.2, 4.29, 45.84], [-1.03, 3.46, 45.48], [0.22, 7.28, 43.58], [-1.18, 3.27, 43.13], [-0.55, 6.44, 43.13], [-1.32, 5.59, 42.68], [-3.99, 5.6, 40.81], [-1.59, 5.39, 40.36], [1.57, 6.02, 40.36], [0.8, 5.18, 39.9], [-1.87, 5.19, 38.03], [0.52, 4.98, 37.58], [-2.64, 4.34, 37.58], [-3.41, 3.5, 37.13], [-2.16, 7.34, 35.22], [0.18, 7.13, 34.8], [-0.46, 3.97, 34.85], [-1.29, 3.14, 34.48], [0.08, 7.05, 32.37], [-1.39, 3.04, 32.09], [-0.79, 6.2, 32.09], [-1.64, 5.37, 31.83]], "relaxed_positions_A": [[-3.8, 5.7, 7.12], [-0.01, 7.6, 8.28], [-1.9, 5.7, 8.28], [-1.9, 3.8, 9.43], [-3.8, 5.7, 12.02], [-3.8, 3.8, 13.17], [-1.9, 5.7, 13.17], [-1.9, 3.8, 14.33], [-3.8, 5.7, 16.79], [-3.8, 3.8, 17.95], [-1.9, 5.7, 17.95], [-1.9, 3.8, 19.1], [-3.8, 5.7, 21.56], [-3.8, 3.8, 22.72], [-1.9, 5.7, 22.72], [-1.9, 3.8, 23.87], [-3.78, 5.71, 26.58], [-3.79, 3.79, 27.66], [-1.89, 5.68, 27.78], [-1.86, 3.71, 28.77], [-3.8, 9.5, 7.12], [-3.8, 7.6, 8.28], [-1.9, 9.5, 8.28], [-1.9, 7.6, 9.43], [-3.8, 9.49, 12.02], [-3.8, 7.59, 13.17], [-5.7, 5.7, 13.17], [-1.9, 7.59, 14.33], [-3.8, 9.49, 16.79], [-3.8, 7.59, 17.95], [-5.7, 5.7, 17.95], [-1.9, 7.59, 19.1], [-3.8, 9.49, 21.56], [-3.8, 7.59, 22.72], [-5.7, 5.7, 22.72], [-1.9, 7.59, 23.87], [-3.78, 9.44, 26.48], [-3.8, 7.59, 27.78], [-1.9, 9.5, 27.67], [-1.88, 7.61, 28.91], [-0.0, 1.9, 7.12], [3.79, 3.8, 8.28], [1.89, 1.9, 8.28], [-5.7, 7.6, 9.43], [0.0, 1.9, 12.02], [0.0, 0.0, 13.17], [1.9, 1.9, 13.17], [-5.7, 7.59, 14.33], [0.0, 1.9, 16.79], [0.0, 0.0, 17.95], [1.9, 1.9, 17.95], [-5.7, 7.59, 19.1], [0.0, 1.9, 21.56], [0.0, 0.0, 22.72], [1.9, 1.9, 22.72], [-5.7, 7.59, 23.87], [0.01, 1.91, 26.39], [-7.59, 7.59, 27.49], [-5.7, 9.48, 27.6], [-5.78, 7.62, 28.77], [-0.0, 5.7, 7.12], [-0.01, 3.8, 8.28], [1.89, 5.7, 8.28], [1.89, 3.8, 9.43], [0.0, 5.7, 12.02], [0.0, 3.8, 13.17], [-1.9, 1.9, 13.17], [1.9, 3.8, 14.33], [0.0, 5.7, 16.79], [0.0, 3.8, 17.95], [-1.9, 1.9, 17.95], [1.9, 3.8, 19.1], [0.0, 5.7, 21.56], [0.0, 3.8, 22.72], [-1.9, 1.9, 22.72], [1.9, 3.8, 23.87], [-0.05, 5.71, 26.48], [-0.0, 3.79, 27.6], [-1.9, 1.9, 27.49], [1.92, 3.82, 28.72], [-4.11, 7.98, 48.82], [-1.83, 7.72, 48.48], [-4.95, 7.14, 48.57], [-5.81, 6.28, 48.28], [-4.43, 10.19, 46.13], [-5.89, 6.2, 45.85], [-2.73, 6.83, 45.78], [-3.56, 5.99, 45.42], [-2.3, 9.82, 43.51], [-3.71, 5.81, 43.06], [-3.08, 8.98, 43.06], [-3.85, 8.13, 42.61], [-6.52, 8.14, 40.74], [-4.12, 7.93, 40.29], [-0.96, 8.56, 40.29], [-1.73, 7.72, 39.84], [-4.4, 7.73, 37.97], [-2.0, 7.52, 37.51], [-5.17, 6.88, 37.51], [-5.94, 6.04, 37.06], [-4.7, 9.86, 35.17], [-2.36, 9.68, 34.75], [-2.98, 6.51, 34.81], [-3.81, 5.68, 34.44], [-2.44, 9.57, 32.36], [-3.91, 5.58, 32.13], [-3.28, 8.7, 32.05], [-4.1, 7.85, 31.75], [0.96, 2.92, 48.82], [-4.36, 10.25, 48.48], [0.12, 2.07, 48.57], [-0.74, 1.22, 48.28], [0.63, 5.12, 46.13], [-0.83, 1.13, 45.85], [-5.26, 9.36, 45.78], [-6.09, 8.52, 45.42], [2.76, 4.76, 43.51], [-6.24, 8.34, 43.06], [1.98, 3.91, 43.06], [1.21, 3.07, 42.61], [-1.45, 3.08, 40.74], [0.94, 2.87, 40.29], [-3.49, 11.09, 40.29], [-4.26, 10.25, 39.84], [0.67, 2.66, 37.97], [-4.54, 10.05, 37.51], [-0.11, 1.82, 37.51], [-0.88, 0.97, 37.06], [0.37, 4.79, 35.17], [2.71, 4.61, 34.73], [-5.52, 9.03, 34.77], [-6.34, 8.21, 34.37], [2.55, 4.45, 32.34], [-6.45, 8.08, 32.01], [1.7, 3.59, 32.05], [0.86, 2.76, 31.74], [-1.57, 5.45, 48.82], [0.7, 5.19, 48.48], [-2.42, 4.6, 48.57], [-3.27, 3.75, 48.28], [-1.9, 7.66, 46.13], [-3.36, 3.66, 45.85], [-0.2, 4.29, 45.78], [-1.03, 3.46, 45.42], [0.23, 7.29, 43.51], [-1.18, 3.28, 43.06], [-0.55, 6.44, 43.06], [-1.32, 5.6, 42.61], [-3.98, 5.61, 40.74], [-1.59, 5.4, 40.29], [1.57, 6.03, 40.29], [0.8, 5.18, 39.84], [-1.87, 5.2, 37.97], [0.53, 4.98, 37.51], [-2.64, 4.35, 37.51], [-3.41, 3.5, 37.06], [-2.15, 7.34, 35.17], [0.19, 7.13, 34.75], [-0.45, 3.97, 34.77], [-1.27, 3.14, 34.37], [0.08, 7.04, 32.36], [-1.4, 3.04, 32.01], [-0.79, 6.21, 32.05], [-1.64, 5.39, 31.75]], "largest_force_eV_per_A": 0.028}, "notes_on_the_results": {"warnings": ["r²SCAN all but closes SnO's gap, so its edges are less sure."]}, "run_times": ["structure search with the learned potential PET-MAD and D3 (164 atoms): 386 s on 16 vCPUs (Intel Xeon).", "r²SCAN+rVV10 potentials and edges of a bulk crystal in our DFT code, 2 runs (4 atoms): 4 to 7 s each on 16 vCPUs (AMD EPYC, Intel Xeon).", "HSE06 band edges of a bulk crystal in our DFT code, 2 runs (4 atoms): 6 to 8 s each on 16 vCPUs (AMD EPYC).", "r²SCAN+rVV10 relaxation of a slab in our DFT code, 3 runs (80 to 164 atoms): 85 to 663 s each on 16 vCPUs (Intel Xeon).", "r²SCAN+rVV10 single point of a slab in our DFT code, 3 runs (80 to 164 atoms): 22 to 336 s each on 16 vCPUs (Intel Xeon)."]}